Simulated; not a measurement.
{"formula": "Gd(OH)2Cl", "space_group": "Pnma", "property": "effective masses", "method": {"name": "r²SCAN+rVV10 without spin–orbit coupling or phonons, as the bare bands' conductivity masses, averaged over each edge's carriers at 300 K", "program": "The DFT code and BoltzTraP2 26.3.1"}, "notes": ["A carrier's mass is the harmonic mean over directions.", "The distance to the next band is the least at one k-point, among the states within 0.1 eV of the edge.", "A density-of-states mass is that of one band with both spins which would hold as many carriers.", "Spin–orbit coupling on its heavy atoms can change the masses markedly.", "The moments are held in their order, which a real crystal may have lost at 300 K. Another order, even of nearly the same energy, can halve or double a heavy mass.", "Values are capped at 50 mₑ. A heavier mass is only rough, and the interpolation's noise can make it far too light.", "Coordinates of k are in the reciprocal axes of the conventional cell.", "The remaining notes are on the crystal's structure and ground state.", "The gap in r²SCAN+rVV10 is typically 20 to 30% too narrow, by our tests.", "r²SCAN+rVV10 can choose the wrong magnetic order, or give one to a crystal that really has none."], "caution": "Some of these results are doubtful; see the notes after them.", "values": {"electron_mass_mₑ": "over 50", "electron_masses_by_direction_mₑ": {"along b": "over 50", "along c": "over 50", "along a": "over 50"}, "electron_density_of_states_mass_mₑ": 20, "effective_density_of_conduction_states_at_300_K_per_cm3": 2.3e+21, "conduction_bottom_at": "zone-boundary point k = (0, 0, 0.5)", "distance_to_the_next_conduction_band_of_its_spin_eV": 0.0, "distance_to_the_conduction_bottom_of_the_other_spin_eV": 0.04, "hole_mass_mₑ": 1.9, "hole_masses_by_direction_mₑ": {"along c": 0.94, "along b": 3.2, "along a": 4.4}, "hole_density_of_states_mass_mₑ": 2.1, "effective_density_of_valence_states_at_300_K_per_cm3": 7.8e+19, "valence_top_at": "Γ", "distance_to_the_next_valence_band_of_its_spin_eV": 0.01, "distance_to_the_valence_top_of_the_other_spin_eV": 0.01}, "structure": {"cell": {"a": 12.53, "b": 3.697, "c": 6.187}, "sites": [["Gd", "4c", 0.0604, 0.25, 0.2483], ["O", "4c", 0.045, 0.25, 0.6338], ["O", "4c", 0.418, 0.25, 0.4995], ["H", "4c", 0.1152, 0.25, 0.7], ["H", "4c", 0.3461, 0.25, 0.442], ["Cl", "4c", 0.2811, 0.25, 0.9095]], "relaxed_in": "r²SCAN+rVV10", "starting_structure": "a guess, made by putting other elements into another crystal's structure, and relaxing or resizing it with learned potentials"}, "ground_state": {"method": "r²SCAN+rVV10", "program": "dft", "energy_above_hull_meV_per_atom": 0, "magnetic_order": "ferrimagnetic", "kind_of_order_is_decided_in_this_method": false}, "notes_on_the_results": {"notes": ["Electrons, whose edge lies at the zone-boundary point k = (0, 0, 0.5): 57 mₑ along b, 120 along c and 990 along a, with a harmonic mean of 110. Their density-of-states mass, that of one band with both spins which would hold as many carriers as all their valleys do, is 20.3 mₑ. At the edge's own wavevector, the next band of its spin lies 0.04 eV higher. Among the states within 0.1 eV of the edge, that vertical distance falls to zero. The other spin's edge lies about 0.04 eV higher.", "HSE06 puts the conduction bottom at Γ, so the electrons' masses may differ from these.", "The conduction bottom is probably gadolinium's empty 4f level, as it chiefly was in 161 of the 162 similar crystals with such heavy electrons whose edges we analysed. The electrons' masses then depend strongly on where that level falls, and in one repeat a second code's was nearly three times as heavy.", "The remaining notes are on the crystal's structure and ground state.", "The crystal's strongest bonds, judged by their lengths, formed layers before its relaxation, and now form a three-dimensional network.", "The magnetic order is undecided, since the lowest states are too close to rank with confidence.", "The gap depends on the order: in r²SCAN+rVV10 and on the same k-points, another state, with opposed spins and no net moment, has a gap that is 0.07 eV wider."], "on_the_method": {"known_error": "We have no test on magnets or on bands as narrow as its electrons', whose masses depend strongly on the functional, and whose real carriers often hop as small polarons."}}, "run_times": {"this_property": ["r²SCAN+rVV10 single point with band energies, 6 runs (24 atoms, 144 k-points, spin-polarised): from 36 s (bands at 1 k-point) to 3.0 min (bands at 270 k-points) on 16 vCPUs, summing to 11 min.", "BoltzTraP2, band interpolation and Boltzmann transport (24 atoms, 38 bands, 556 irreducible k-points): 14 s on 4 vCPUs (Intel Xeon).", "Together these used 2.9 vCPU-hours."]}}